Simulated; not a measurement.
{"formula": "Ba2Ga2SiO7", "space_group": "P2_1", "property": "Bader charges", "method": {"name": "r²SCAN, with Bader's analysis of the density", "program": "our DFT code", "known_error": "In our tests on over 100 crystals, our DFT code's and VASP's mean charges of an element differed by 0.01 e in the median, and by about 0.3 e at most, in perchlorates, where our DFT code's match a calculation with all the electrons."}, "notes": ["Sites are numbered by element in the order of the structure's list, and are given only where an element's atoms differ by 0.05 e or more.", "A Bader charge is not an oxidation state: in a salt it's usually smaller, and in an alloy it also counts how the atoms share the space.", "Our own script averages the atoms' charges, and gives any maximum of the density on a bond between two like atoms of a non-metal or metalloid to those atoms.", "The remaining notes are on the crystal's structure and ground state.", "The gap in r²SCAN is typically 20 to 30% too narrow, by our tests."], "structure": {"cell": {"a": 5.602, "b": 8.142, "c": 8.146, "beta": 89.99}, "sites": [["Ba", "2a", 0.0022, 0, 0.0919], ["Ba", "2a", 0.0144, 0.6757, 0.4176], ["Ga", "2a", 0.4751, 0.4773, 0.6082], ["Ga", "2a", 0.4994, 0.3354, 0.2456], ["Si", "2a", 0.4616, 0.1953, 0.8902], ["O", "2a", 0.2064, 0.9796, 0.3869], ["O", "2a", 0.2531, 0.6953, 0.1038], ["O", "2a", 0.3129, 0.6654, 0.6808], ["O", "2a", 0.318, 0.4144, 0.4157], ["O", "2a", 0.3307, 0.2518, 0.0647], ["O", "2a", 0.3386, 0.0158, 0.8441], ["O", "2a", 0.3494, 0.3217, 0.7543]], "relaxed_in": "r²SCAN", "starting_structure": "a guess, made by putting other elements into another crystal's structure, and relaxing or resizing it with learned potentials"}, "values": {"mean_charges_e": {"Ba": 1.63, "Ga": 1.92, "Si": 3.3, "O": -1.49}, "charges_of_unlike_sites_e": {"Ga1": 1.89, "Ga2": 1.95, "O1": -1.38, "O2": -1.63, "O3": -1.36, "O4": -1.36, "O5": -1.55, "O6": -1.55, "O7": -1.57}, "mean_basin_volumes_Å3": {"Ba": 24.3, "Ga": 9.1, "Si": 2.9, "O": 16.5}}, "ground_state": {"method": "r²SCAN", "program": "our DFT code", "energy_above_hull_meV_per_atom": 0, "magnetic_order": "none"}, "run_times": {"this_property": ["Our DFT code, r²SCAN single point with Bader charges (24 atoms, 112 k-points): 27 s on 16 vCPUs (AMD EPYC)."]}}